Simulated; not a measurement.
{"property": "energy of slip along a plane", "host": "Au", "host_structure": "fcc", "slip": "slip by 1/6[1 1 -2] on (1 1 1)", "condition": "−3% of normal strain", "series": ["The slip by 1/6[1 1 -2] on (1 1 1) in fcc Au, by normal strain"], "definition": "It's the generalised stacking-fault energy: the excess over the perfect crystal, for each unit of area, as the crystal above a plane slips on that below. Its highest value is the unstable fault energy, and isn't a dislocation's Peierls barrier. On the straight path the atoms and the cell relax only along the normal. No atom relaxes along the vector, and the plane keeps its smallest cell, so a lower route may exist. The strain lies along the normal, with the plane's lattice held. Every functional's energy is at r²SCAN's constant normal stress, and counts the work done against that, which is most of the strain's effect, so their agreement on it says little.", "method": "r²SCAN, with plane waves and PAW, in a leaning periodic cell of 10 atoms with no vacuum, and one slip plane in its 23 Å. The learned potential PET-MAD mapped 77 shifts, up to 0.6 Å to either side of the straight path, in the unstrained neutral crystal. It found no route over 4% lower, and r²SCAN's top fell by under 2% when it was shaken and freed sideways. The plane waves faded out smoothly about a cutoff of 420 eV, with Gaussian smearing of 0.2 eV, and energies are taken to zero width. It was relaxed on 16×16×2 (generalised) k-points, and its energy is on 29×29×4 (generalised). The DFT code's search for lower electronic states ran on each final structure, and included magnetic ones. PBEsol, RPBE and LDA repeated the highest points and the end as single points on r²SCAN's structures, at 330, 330 and 330 eV. The structures were scaled by 0.990 for PBEsol, 1.018 for RPBE and 0.981 for LDA, which brings the pure host to that functional's own volume. There is no spin–orbit coupling, and no vibration or temperature. Neighbours are listed out to 3.56 Å, or to 1.22 times the nearest one's distance if that is more.", "known_errors": "The energy of slip hasn't been checked against measurements. Cells half as long again moved six curves' tops by 0.3% on average. A search on a wider grid, with about four times the points, found no lower unbroken path for any of 20 curves drawn at random. The effect of strain or of carriers hasn't been checked against measurements.", "geometry_r2SCAN": {"vector_in_the_printed_cells_ang": [1.458, 0.842, 0.0], "its_length_ang": 1.684, "gap_between_the_atomic_planes_ang": 2.31}, "straight_path": {"highest_energy_mJ_per_m2": {"r2SCAN": 138, "PBEsol": 151, "RPBE": 128, "LDA": 153}, "agreement": "The methods agree on the sign. They span 25, or 18% of their mean size.", "its_share_of_the_vector": 0.55, "steepest_slope_r2SCAN_GPa": 2.41, "curve_r2SCAN": {"share_of_the_vector": [0.1, 0.2, 0.3, 0.4, 0.5, 0.55, 0.6, 0.7, 0.8, 0.9, 1.0], "energy_mJ_per_m2": [17.4, 55.6, 93.7, 122, 136, 138, 137, 124, 102, 76.2, 62.9], "restoring_stress_GPa": [1.9, 2.39, 2.0, 1.26, 0.44, 0.03, -0.37, -1.1, -1.53, -1.34, 0.0], "expansion_along_the_normal_ang": [0.01, 0.03, 0.06, 0.08, 0.09, 0.09, 0.09, 0.08, 0.07, 0.05, 0.04], "shortest_distance_across_the_plane_ang": ["Au–Au 2.82", "Au–Au 2.80", "Au–Au 2.80", "Au–Au 2.80", "Au–Au 2.80", "Au–Au 2.80", "Au–Au 2.80", "Au–Au 2.81", "Au–Au 2.82", "Au–Au 2.84", "Au–Au 2.88"]}, "at_the_highest_point_r2SCAN": {"on_the_coarser_mesh_mJ_per_m2": 153, "nearest_inequivalent_atoms": [{"element": "Au", "height_ang": -3.51, "neighbours_ang": "3 Au at 2.857, 3 Au at 2.865, 6 Au at 2.916", "bader_charge_e": 0.0}, {"element": "Au", "height_ang": -1.19, "neighbours_ang": "2 Au at 2.799, 3 Au at 2.865, 6 Au at 2.916, 1 Au at 3.415, 1 Au at 3.538", "bader_charge_e": 0.0}], "cell_ang": [[2.916, 0.0, 0.0], [1.458, 2.526, 0.0], [-0.656, 1.305, 23.187]], "atoms_ang": ["Au 1.458 0.842 1.111", "Au 2.916 1.684 3.420", "Au 1.458 2.526 5.729", "Au 1.458 0.842 8.038", "Au 2.916 1.684 10.355", "Au 2.260 2.989 12.743", "Au 2.260 1.305 15.061", "Au 0.802 2.147 17.369", "Au 2.260 2.989 19.678", "Au 2.260 1.305 21.988"]}}, "energy_at_the_straight_path's_end_mJ_per_m2": {"r2SCAN": 62.9, "PBEsol": 60.4, "RPBE": 55.9, "LDA": 61.0}, "perfect_crystal_r2SCAN": {"space_group": "Fm-3m (225)", "unstrained_cell_to_which_the_indices_refer": {"a_ang": 4.124, "b_ang": 4.124, "c_ang": 4.124, "alpha": 90.0, "beta": 90.0, "gamma": 90.0}, "bulk_modulus_at_fixed_shape_and_sites_GPa": 154, "stress_xx_yy_zz_GPa_tension_positive": [-4.7, -4.7, -6.5], "atoms": [{"element": "Au", "neighbours_ang": "6 Au at 2.858, 6 Au at 2.916", "bader_charge_e": 0.0}]}, "run_times": ["r²SCAN relaxation of the perfect crystal, in the DFT code (1 atoms): 12 s on 8 vCPUs (AMD EPYC).", "a search of paths of slip on the learned potential PET-MAD (5 atoms): 28 s on 16 vCPUs (Intel Xeon).", "r²SCAN single points of the perfect crystal, in the DFT code (10 atoms): 141 s on 8 vCPUs (AMD EPYC).", "r²SCAN relaxations and single points along a slip, in the DFT code, 2 runs (10 atoms): 141 to 1,276 s each on 16 vCPUs (AMD EPYC).", "r²SCAN relaxations and single points along a slip, in the DFT code, in which at least one calculation stopped for want of memory (10 atoms): 1,161 s on 16 vCPUs (Intel Xeon).", "PBEsol search for the perfect crystal's volume, in the DFT code (1 atoms): 5 s on 8 vCPUs (AMD EPYC).", "PBEsol single points on r²SCAN's structures, in the DFT code (10 atoms): 301 s on 16 vCPUs (Intel Xeon).", "RPBE search for the perfect crystal's volume, in the DFT code (1 atoms): 5 s on 8 vCPUs (AMD EPYC).", "RPBE single points on r²SCAN's structures, in the DFT code (10 atoms): 352 s on 16 vCPUs (Intel Xeon).", "LDA search for the perfect crystal's volume, in the DFT code (1 atoms): 4 s on 8 vCPUs (AMD EPYC).", "LDA single points on r²SCAN's structures, in the DFT code (10 atoms): 291 s on 16 vCPUs (Intel Xeon)."]}